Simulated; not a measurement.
{"series": "Selective deposition: Hf(NMe₂)₄ [tetrakis(dimethylamido)hafnium] on a layer of each inhibitor on bare Cu(111)", "what_changes": "the inhibitor", "about": "These values are gathered from the members' own records, and the series may have further members that aren't given here. A pair of members is compared in the methods that have both. The methods disagree on it if two put it in opposite orders, each by more than any stated margin, and it's otherwise too close to tell if one is within that margin. Signs are counted likewise. A percentage is null where the mean size is within the margin. Agreement between methods doesn't show that they're right.", "quantities": [{"quantity": "the whole precursor's adsorption energy on the full layer, in eV", "methods_and_checks": ["Plane-wave PAW DFT on slabs in the DFT code. Learned potentials proposed the structures, r²SCAN+rVV10 converged them, and any other method is a single point on those. Energies have no zero-point terms. Each member has the fastest of its searched reactions, by transition-state theory at 250 °C and 10 Pa, so the sort can change along the series. A product can fall back until its by-product leaves, or until a further step uses it up, which is assumed to take a second. An H atom that splits off an arriving molecule on a metal is assumed not to return. The layer is one packing in a small periodic cell, on an ideal slab, and a missing molecule repeats in every cell. A real layer has a range of gaps, and boundaries and dirt, and can spread aside to make room. A co-reactant can also change it, as by hydrolysing a silane's remaining ligands. So these numbers don't say whether a real film grows. No barrier in a layer has been checked against a measurement. Forty cases on layers were searched again, from another seed and with twice the effort. In r²SCAN+rVV10, 76 bound states moved by 0.06 eV on average (5% of the binding), and three were lower by 0.2 to 0.9 eV. 126 reactions' tops moved by 0.15 eV (13% of their mean distance from the gas's level): 12 were lower by 0.2 to 1.3 eV, and 14 higher by 0.2 to 1.0. So the fastest rate at 250 °C moved over a hundredfold on 17 of 75 faces. Both searches share their potentials and their rules for sites, and can miss the same path. These are calculated steps on ideal slabs, and no forecast of whether or where a film grows, even where the methods agree. A rule that we built on such steps called 22 of 50 published cases of selective deposition rightly (44%), where always saying “no selectivity” gets 25."], "members": [{"member": "AcOH [acetic acid]", "r²SCAN+rVV10": -0.58, "rev-vdW-DF2": -0.46, "optB88-vdW": -0.75}, {"member": "BuPO₃H₂ [butylphosphonic acid]", "r²SCAN+rVV10": -0.54, "rev-vdW-DF2": -0.48, "optB88-vdW": -0.75}, {"member": "CF₃COOH [trifluoroacetic acid]", "note": "It's held by a transfer of charge, with no bond, and so this depends on its coverage.", "r²SCAN+rVV10": -1.01, "rev-vdW-DF2": -0.95, "optB88-vdW": -1.33}, {"member": "EtI [iodoethane]", "r²SCAN+rVV10": -0.75, "rev-vdW-DF2": -0.63, "optB88-vdW": -0.89}, {"member": "EtOH [ethanol]", "r²SCAN+rVV10": -0.64, "rev-vdW-DF2": -0.53, "optB88-vdW": -0.82}, {"member": "Et₂S [diethyl sulfide]", "r²SCAN+rVV10": -0.76, "rev-vdW-DF2": -0.64, "optB88-vdW": -0.93}, {"member": "HCOOH [formic acid]", "r²SCAN+rVV10": -0.9, "rev-vdW-DF2": -0.82, "optB88-vdW": -1.15}, {"member": "Hacac [acetylacetone (enol)]", "r²SCAN+rVV10": -1.17, "rev-vdW-DF2": -1.16, "optB88-vdW": -1.6}, {"member": "Hhfac [hexafluoroacetylacetone (enol)]", "r²SCAN+rVV10": -0.64, "rev-vdW-DF2": -0.5, "optB88-vdW": -0.83}, {"member": "Hthd [2,2,6,6-tetramethyl-3,5-heptanedione (enol)]", "r²SCAN+rVV10": -1.02, "rev-vdW-DF2": -0.83, "optB88-vdW": -1.29}, {"member": "IMe [1,3-dimethylimidazol-2-ylidene]", "r²SCAN+rVV10": -0.77, "rev-vdW-DF2": -0.61, "optB88-vdW": -0.94}, {"member": "IiPr [1,3-diisopropylimidazol-2-ylidene]", "r²SCAN+rVV10": -0.92, "rev-vdW-DF2": -0.73, "optB88-vdW": -1.14}, {"member": "MeSH [methanethiol]", "r²SCAN+rVV10": -0.67, "rev-vdW-DF2": -0.59, "optB88-vdW": -0.88}, {"member": "Si(nPr)Cl₃ [trichloro(propyl)silane]", "r²SCAN+rVV10": -0.74, "rev-vdW-DF2": -0.64, "optB88-vdW": -0.93}, {"member": "SiMe₂(nBu)(NMe₂) [butyl(dimethylamino)dimethylsilane]", "r²SCAN+rVV10": -0.89, "rev-vdW-DF2": -0.74, "optB88-vdW": -1.09}, {"member": "SiMe₂(nOct)(NMe₂) [(dimethylamino)dimethyl(octyl)silane]", "r²SCAN+rVV10": -0.75, "rev-vdW-DF2": -0.68, "optB88-vdW": -1.0}, {"member": "aniline", "r²SCAN+rVV10": -0.57, "rev-vdW-DF2": -0.51, "optB88-vdW": -0.77}, {"member": "hexyne [3-hexyne]", "r²SCAN+rVV10": -0.69, "rev-vdW-DF2": -0.56, "optB88-vdW": -0.84}, {"member": "iPrOH [isopropanol]", "r²SCAN+rVV10": -0.65, "rev-vdW-DF2": -0.47, "optB88-vdW": -0.83}, {"member": "pyridine", "r²SCAN+rVV10": -0.65, "rev-vdW-DF2": -0.55, "optB88-vdW": -0.82}, {"member": "pyrrole", "r²SCAN+rVV10": -0.83, "rev-vdW-DF2": -0.75, "optB88-vdW": -1.06}, {"member": "thiophene", "r²SCAN+rVV10": -0.61, "rev-vdW-DF2": -0.47, "optB88-vdW": -0.72}, {"member": "triazole [1,2,4-triazole]", "rev-vdW-DF2": -1.78, "optB88-vdW": -2.2}]}, {"quantity": "the energy of the fastest reaction's top on the full layer, from the reactants, in eV"}, {"quantity": "the whole precursor's adsorption energy on the layer with one molecule missing, in eV", "methods_and_checks": ["Plane-wave PAW DFT on slabs in the DFT code. Learned potentials proposed the structures, r²SCAN+rVV10 converged them, and any other method is a single point on those. Energies have no zero-point terms. Each member has the fastest of its searched reactions, by transition-state theory at 250 °C and 10 Pa, so the sort can change along the series. A product can fall back until its by-product leaves, or until a further step uses it up, which is assumed to take a second. An H atom that splits off an arriving molecule on a metal is assumed not to return. The layer is one packing in a small periodic cell, on an ideal slab, and a missing molecule repeats in every cell. A real layer has a range of gaps, and boundaries and dirt, and can spread aside to make room. A co-reactant can also change it, as by hydrolysing a silane's remaining ligands. So these numbers don't say whether a real film grows. No barrier in a layer has been checked against a measurement. Forty cases on layers were searched again, from another seed and with twice the effort. In r²SCAN+rVV10, 76 bound states moved by 0.06 eV on average (5% of the binding), and three were lower by 0.2 to 0.9 eV. 126 reactions' tops moved by 0.15 eV (13% of their mean distance from the gas's level): 12 were lower by 0.2 to 1.3 eV, and 14 higher by 0.2 to 1.0. So the fastest rate at 250 °C moved over a hundredfold on 17 of 75 faces. Both searches share their potentials and their rules for sites, and can miss the same path. These are calculated steps on ideal slabs, and no forecast of whether or where a film grows, even where the methods agree. A rule that we built on such steps called 22 of 50 published cases of selective deposition rightly (44%), where always saying “no selectivity” gets 25."], "members": [{"member": "AcOH [acetic acid]", "r²SCAN+rVV10": -0.89, "rev-vdW-DF2": -0.59, "optB88-vdW": -0.98}, {"member": "BuPO₃H₂ [butylphosphonic acid]", "r²SCAN+rVV10": -0.55, "rev-vdW-DF2": -0.46, "optB88-vdW": -0.74}, {"member": "CF₃COOH [trifluoroacetic acid]", "r²SCAN+rVV10": -1.19, "rev-vdW-DF2": -0.8, "optB88-vdW": -1.37}, {"member": "EtI [iodoethane]", "r²SCAN+rVV10": -1.1, "rev-vdW-DF2": -0.91, "optB88-vdW": -1.22}, {"member": "EtOH [ethanol]", "r²SCAN+rVV10": -0.99, "rev-vdW-DF2": -0.58, "optB88-vdW": -1.0}, {"member": "Et₂S [diethyl sulfide]", "r²SCAN+rVV10": -1.04, "rev-vdW-DF2": -0.85, "optB88-vdW": -1.19}, {"member": "HCOOH [formic acid]", "r²SCAN+rVV10": -1.44, "rev-vdW-DF2": -1.36, "optB88-vdW": -1.78}, {"member": "Hacac [acetylacetone (enol)]", "r²SCAN+rVV10": -1.26, "rev-vdW-DF2": -0.79, "optB88-vdW": -1.21}, {"member": "Hhfac [hexafluoroacetylacetone (enol)]", "r²SCAN+rVV10": -1.17, "rev-vdW-DF2": -0.86, "optB88-vdW": -1.31}, {"member": "Hthd [2,2,6,6-tetramethyl-3,5-heptanedione (enol)]", "r²SCAN+rVV10": -1.92, "rev-vdW-DF2": -1.44, "optB88-vdW": -1.78}, {"member": "IMe [1,3-dimethylimidazol-2-ylidene]", "r²SCAN+rVV10": -1.08, "rev-vdW-DF2": -0.84, "optB88-vdW": -1.21}, {"member": "IiPr [1,3-diisopropylimidazol-2-ylidene]", "r²SCAN+rVV10": -1.65, "rev-vdW-DF2": -1.04, "optB88-vdW": -1.35}, {"member": "MeSH [methanethiol]", "r²SCAN+rVV10": -0.79, "rev-vdW-DF2": -0.33, "optB88-vdW": -0.64}, {"member": "Si(nPr)Cl₃ [trichloro(propyl)silane]", "rev-vdW-DF2": -1.11, "optB88-vdW": -1.54}, {"member": "SiMe₂(nBu)(NMe₂) [butyl(dimethylamino)dimethylsilane]", "r²SCAN+rVV10": -1.49, "rev-vdW-DF2": -1.07, "optB88-vdW": -1.39}, {"member": "SiMe₂(nOct)(NMe₂) [(dimethylamino)dimethyl(octyl)silane]", "r²SCAN+rVV10": -1.58, "rev-vdW-DF2": -1.2, "optB88-vdW": -1.62}, {"member": "aniline", "r²SCAN+rVV10": -0.59, "rev-vdW-DF2": -0.54, "optB88-vdW": -0.82}, {"member": "hexyne [3-hexyne]", "r²SCAN+rVV10": -1.07, "rev-vdW-DF2": -0.88, "optB88-vdW": -1.22}, {"member": "iPrOH [isopropanol]", "r²SCAN+rVV10": -0.99, "rev-vdW-DF2": -0.77, "optB88-vdW": -1.13}, {"member": "pyridine", "r²SCAN+rVV10": -0.98, "rev-vdW-DF2": -0.77, "optB88-vdW": -1.17}, {"member": "pyrrole", "r²SCAN+rVV10": -1.33, "rev-vdW-DF2": -0.96, "optB88-vdW": -1.36}, {"member": "thiophene", "r²SCAN+rVV10": -0.86, "rev-vdW-DF2": -0.69, "optB88-vdW": -1.01}, {"member": "triazole [1,2,4-triazole]", "note": "The full layer's own pose binds less well without the missing molecule.", "r²SCAN+rVV10": -1.58, "optB88-vdW": -1.66}]}, {"quantity": "the energy of the fastest reaction's top on the layer with one molecule missing, from the reactants, in eV"}]}